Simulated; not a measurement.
{"material": "Pm-3m ScRh₃(100) on Cm B₄C(010)", "family": "metals on semiconductors and insulators", "design": {"substrate": "B4C", "film": "ScRh3", "fit": 1}, "method": "One abrupt interface between two stoichiometric slabs in vacuum, at 0 K, with the film strained to the substrate. Indices are on the axes of each space group's standard setting. Each crystal was relaxed beforehand in r²SCAN+rVV10 in VASP. The learned potential PET-MAD ranked its faces and endings, and with D3 chose the arrangement, and but for magnetic metals and some other magnets set the film's thinning and inner displacements and each slab's far face, which DFT holds as they are. r²SCAN+rVV10 in our DFT code (PAW, 480 eV, dipole correction) relaxed up to 6 Å on each side of the interface, and the same atoms of each slab alone, for up to three pairs of endings. The values are those of the pair whose joined cell has the lowest energy in that DFT, once their unlike far faces are allowed for. The joined cells have the same atoms, and what one far face costs more than another is taken from single points of the same method, on slabs as wide as one repeat of the ending, which have those far faces, as the potential relaxed them, under the same top. A pair whose interface has other shares of the elements can't be compared in that way. It is placed by its work of separation less the cost of its two cuts, which is the potential's with the bare slabs' gain in DFT taken off, against a pair that differs from it in nothing else, and where two do, against the one that puts it further forward. Band edges are those of the unstrained bulk crystals in HSE06, plus any spin–orbit shift, lined up by the atoms' potentials in each slab's middle, and followed to the interface along any field there.", "check_against_measurements": {"summary": "The barriers were compared with published measurements on 249 pairs, whatever face was measured and with a pair's two barriers related by its measured gap, and were 0.45 eV off for electrons and 0.53 for holes (root mean square), with the largest misses on wide gaps. Their differences between two substrates under one metal beat predicting none, though for electrons only narrowly without the gaps of over 5 eV, but those between two metals on one substrate didn't: they were 0.44 eV off against 0.38, though 70% of those measured at 0.2 eV or more had the right sign. The works were compared with those of 62 pairs, mostly from liquid drops on ceramics or glass and then raised by 28% (the median by which the solid metals' calculated surface energies exceed their liquids' measured surface tensions), and were 0.76 J/m² too high on average, most of all on nitrides, SiC and diamond, and their differences were worse than predicting none (1.04 against 0.54 J/m²). The dipole is unchecked. Where two metals' barriers were calculated to differ by 0.65 eV or more, the measured difference was typically a third of that, so a ranking of metals is the calculation's, and may not hold in real contacts. The 25 electron barriers that were calculated at 0.6 eV or less, with 1.5 eV or more for holes, were 0.5 eV too low on average. About a fifth of the library was added after this comparison: most of its magnets, ordered alloys and semimetals, every crystal of over 24 atoms, and those with Pr, Nd or a noble gas. Eleven electron barriers with those metals, seven of them Cr's, were then 0.77 eV off, or 0.43 without Cr on BN, which was 2.2 eV too low. Three more were stopped unfinished.", "properties": {"electron barrier": {"bar": "missed, with an error in a change of substrate of 0.63 eV, against a bar of 0.40 and 1.31 for predicting no change", "least_change_taken_as_resolved": "0.65 eV"}, "hole barrier": {"bar": "missed, with an error in a change of substrate of 0.80 eV, against a bar of 0.40 and 1.71 for predicting no change", "least_change_taken_as_resolved": "0.8 eV"}}, "failed": {"a barrier's change between two metals on one substrate": "an error of 0.44 eV, against a bar of 0.40 and 0.38 for predicting no change", "work of separation": "an error in a change of 1.04 J/m², against a bar of 0.45 and 0.54 for predicting no change"}}, "known_limit": "Against measurements of liquid metals on crystals with a gap, this method's works of separation did worse than predicting no change. They are those of ideal, clean faces, and can be many times the measured ones, above all on diamond, SiC and nitrides.", "warnings": ["B₄C is a small ordered cell, which stands for a crystal whose mixed atoms are usually disordered. Its gap and band edges may differ from a random one's by a few tenths of an eV.", "Real boron carbide's gap is much narrower than any ordered cell's.", "Nothing tests how far the two crystals would react in time, or whether this interface could be grown. Other faces, endings or oxygen contents can give very different values."], "caution": "Some of these results are doubtful; see the notes after them.", "substrate": {"formula": "B4C", "space_group": "Cm", "lattice_lengths_A": [8.747, 5.592, 5.041], "face": "(010)", "cells_in_the_ending": 1, "outer_planes_before_relaxing": "B, B₂ at 0.5 Å, B at 1.0 Å, B₄C₃ at 1.9 Å (the cut goes through a plane of B₂, and leaves it partly filled, with B)", "on_the_relaxed_bare_face": "each element's outermost atom lies at a depth of 0.0 Å for B and 1.5 Å for C", "hse06_gap_eV": 3.78, "r2scan_rvv10_gap_without_spin_orbit_coupling_eV": 3.19, "spin_orbit_coupling_included": false, "bare_ionisation_energy_eV": 6.12, "bare_electron_affinity_eV": 2.33}, "film": {"formula": "ScRh3", "space_group": "Pm-3m", "lattice_lengths_A": [3.891, 3.891, 3.891], "face": "(100)", "cells_in_the_ending": 1, "outer_planes_before_relaxing": "Rh₂, ScRh at 1.9 Å", "on_the_relaxed_bare_face": "each element's outermost atom lies at a depth of 0.0 Å for Rh and 2.0 Å for Sc", "note": "The lattice lengths are the unstrained crystal's, and the bare levels the strained film's.", "bare_work_function_eV": 5.03}, "fit": "8 cells of ScRh₃(100) on 3 of B₄C(010), with [012] along [100], in 115.9 Å² and 366 atoms; the film is strained by +0.7% and −5.0% in the plane and +2.5% along its normal", "values": {"electron_barrier_eV": 2.66, "hole_barrier_eV": 1.13, "work_of_separation_J_per_m2": 4.3, "shortest_distance_across_A": 1.97, "interface_dipole_eV": 0.04}, "standard_errors": {}, "definitions": {"electron_barrier_eV": "The substrate's conduction edge less the Fermi level.", "hole_barrier_eV": "The Fermi level less the substrate's valence edge.", "work_of_separation_J_per_m2": "The energy to part the interface into two relaxed slabs, with the film still strained.", "shortest_distance_across_A": "The shortest distance between an atom of the substrate and one of the film.", "interface_dipole_eV": "How far joining raises the film's levels against the substrate's, from where a common vacuum level puts them."}, "search": ["the learned potential PET-MAD, with D3's dispersion, relaxed 32 placings of 4 pairs of endings, and has a work of separation of 4.97 J/m² for this one", "B₄C ends, before relaxing and in one cell of its face, in B, B₂ at 0.5 Å, B at 1.0 Å, B₄C₃ at 1.9 Å (the cut goes through a plane of B₂, and leaves it partly filled, with B)", "ScRh₃ ends, before relaxing and in one cell of its face, in Rh₂, ScRh at 1.9 Å"], "other_endings": ["in the same DFT with B₄C ending in B₂, B₂ at 0.5 Å, B₄C₃ at 1.4 Å, B₂ at 2.3 Å, which ranks 0.23 J/m² behind: electron barrier 2.42 eV, hole barrier 1.36 eV, dipole −0.30 eV and work of separation 4.57 J/m², with a bare ionisation energy of 6.68 eV for B₄C and Rh–B nearest across (its joined cell's furthest atom, of B, moved 1.99 Å; less sure, for a field in a slab, states deep in a bare slab's gap, a rearranged joined cell, a rearranged bare slab and the start of a reaction or of mixing)", "in the same DFT with B₄C ending in B₂, B₂ at 0.5 Å, B₄C₃ at 1.4 Å, B₂ at 2.3 Å and ScRh₃ ending in ScRh, Rh₂ at 1.9 Å, which ranks 0.86 J/m² behind: electron barrier 2.20 eV, hole barrier 1.59 eV, dipole −0.63 eV and work of separation 3.94 J/m², with a bare ionisation energy of 6.68 eV for B₄C, a bare work function of 4.47 eV for ScRh₃ and Rh–B nearest across (its joined cell's furthest atom, of Sc, moved 2.36 Å; less sure, for states deep in a bare slab's gap, a rearranged joined cell, a rearranged bare slab, the start of a reaction or of mixing and a slab that may have changed form)"], "bonding": "shortest distance across 1.97 Å (Rh–B, the film's atom first); contacts within 1.17 times their covalent radii and 0.7 Å of both atoms' shortest: Rh–B 48.3 per nm² at 1.97–2.62 Å, Rh–C 1.7 per nm² at 2.20–2.39 Å, Sc–B 2.6 per nm² at 2.59–2.75 Å", "structure": {"cell_A": [[-4.211, 7.666, 0.0], [-10.913, -7.666, 0.0], [0.0, 0.0, 40.96]], "symbols": "B B B B B B B B C C C B B B B B B B B B B B B C C C B B B B B B B B B B B B C C C B B B B B B B B B B B B C C C B B B B B B B B B B B B C C C B B B B B B B B B B B B C C C B B B B B B B B B B B B C C C B B B B B B B B B B B B C C C B B B B B B B B B B B B C C C B B B B B B B B B B B B C C C B B B B B B B B B B B B C C C B B B B B B B B B B B B C C C B B B B B B B B B B B B C C C B B B B B B B B B B B B C C C B B B B B B B B B B B B C C C B B B B B B B B B B B B C C C B B B B B B B B B B B B C C C B B B B B B B B B B B B C C C B B B B Sc Rh Rh Rh Sc Rh Rh Rh Sc Rh Rh Rh Sc Rh Rh Rh Sc Rh Rh Rh Sc Rh Rh Rh Sc Rh Rh Rh Sc Rh Rh Rh Sc Rh Rh Rh Sc Rh Rh Rh Sc Rh Rh Rh Sc Rh Rh Rh Sc Rh Rh Rh Sc Rh Rh Rh Sc Rh Rh Rh Sc Rh Rh Rh Sc Rh Rh Rh Sc Rh Rh Rh Sc Rh Rh Rh Sc Rh Rh Rh Sc Rh Rh Rh Sc Rh Rh Rh Sc Rh Rh Rh Sc Rh Rh Rh", "substrate_atoms": 270, "positions_from_the_learned_potential_A": [[-8.15, 0.16, 6.53], [-8.44, 1.67, 6.77], [-4.57, 0.52, 7.16], [-2.93, -1.32, 7.27], [-7.18, 3.9, 8.08], [-4.65, 5.21, 8.18], [-5.61, 6.66, 8.06], [-7.04, 1.21, 7.62], [-3.82, -2.38, 8.07], [-5.77, 0.47, 8.01], [-7.85, 2.49, 7.92], [-2.91, -1.13, 9.02], [-5.65, 4.03, 8.95], [-5.03, 1.01, 9.37], [-8.52, 1.95, 9.36], [-5.65, 5.74, 9.54], [-7.12, 4.85, 9.53], [-8.55, 0.2, 9.91], [-5.03, 2.73, 9.89], [-10.92, -7.65, 10.82], [-7.54, 1.42, 10.8], [-8.51, 2.93, 10.81], [-4.71, -2.36, 10.86], [-5.9, 1.49, 10.8], [-7.85, 4.37, 10.85], [-4.93, 6.28, 10.84], [-5.01, 2.73, 11.71], [-8.55, 0.19, 11.72], [-7.11, 4.85, 12.17], [-5.61, 5.76, 12.19], [-8.55, 1.92, 12.24], [-5.0, 1.02, 12.25], [-5.62, 4.02, 12.7], [-2.91, -1.1, 12.71], [-7.15, 3.83, 13.61], [-4.61, 5.25, 13.61], [-1.37, -0.89, 13.61], [-6.82, 1.49, 13.61], [-3.79, -2.33, 13.61], [-5.73, 0.56, 13.61], [-7.89, 2.44, 13.61], [-2.91, -1.1, 14.51], [-5.62, 4.02, 14.52], [-5.0, 1.02, 14.97], [-8.55, 1.92, 14.98], [-5.61, 5.76, 15.03], [-7.11, 4.85, 15.05], [-8.55, 0.19, 15.5], [-5.01, 2.73, 15.51], [-4.21, 7.66, 16.41], [-7.55, 1.42, 16.41], [-8.51, 2.94, 16.41], [-4.72, -2.35, 16.41], [-5.9, 1.51, 16.41], [-7.84, 4.39, 16.41], [-4.95, 6.27, 16.41], [-5.01, 2.73, 17.31], [-8.55, 0.19, 17.31], [-7.11, 4.85, 17.77], [-5.61, 5.76, 17.78], [-8.55, 1.92, 17.83], [-5.0, 1.02, 17.84], [-5.62, 4.02, 18.29], [-2.91, -1.1, 18.3], [-7.16, 3.83, 19.21], [-4.6, 5.25, 19.21], [-1.35, -0.91, 19.19], [-6.8, 1.46, 19.2], [-3.8, -2.34, 19.21], [-5.72, 0.52, 19.16], [-7.87, 2.4, 19.24], [-2.9, -1.11, 20.08], [-5.62, 4.03, 20.09], [-5.0, 0.98, 20.49], [-8.55, 1.89, 20.63], [-5.6, 5.78, 20.63], [-7.1, 4.86, 20.64], [-8.58, 0.11, 21.18], [-5.05, 2.69, 20.97], [-10.96, -7.5, 22.03], [-7.54, 1.3, 21.99], [-8.55, 2.96, 22.02], [-4.61, -2.35, 22.63], [-5.94, 1.37, 21.8], [-7.76, 4.38, 21.99], [-5.05, 6.39, 22.04], [-5.32, 2.57, 22.66], [-6.92, 3.42, 23.0], [-5.42, 5.84, 23.62], [-5.57, 3.36, 24.21], [-3.11, 0.16, 6.53], [-3.4, 1.67, 6.77], [-10.44, -7.15, 7.16], [-13.01, -1.32, 7.27], [-13.05, -3.77, 8.08], [-10.52, -2.45, 8.18], [-11.48, -1.01, 8.06], [-2.0, 1.21, 7.62], [-2.99, 5.29, 8.07], [-0.73, 0.47, 8.01], [-2.81, 2.49, 7.92], [-12.99, -1.13, 9.02], [-11.52, -3.64, 8.95], [-10.9, -6.65, 9.37], [-3.48, 1.95, 9.36], [-11.52, -1.93, 9.54], [-12.99, -2.82, 9.53], [-3.51, 0.2, 9.91], [-10.9, -4.94, 9.89], [-10.09, 0.01, 10.82], [-2.5, 1.42, 10.8], [-3.47, 2.93, 10.81], [-3.88, 5.31, 10.86], [-0.86, 1.49, 10.8], [-2.81, 4.37, 10.85], [-10.81, -1.38, 10.84], [-10.88, -4.93, 11.71], [-3.51, 0.19, 11.72], [-12.98, -2.82, 12.17], [-11.48, -1.91, 12.19], [-3.51, 1.92, 12.24], [-10.87, -6.65, 12.25], [-11.49, -3.64, 12.7], [-12.99, -1.1, 12.71], [-2.11, 3.83, 13.61], [-10.49, -2.41, 13.61], [-11.45, -0.89, 13.61], [-1.78, 1.49, 13.61], [-2.96, 5.34, 13.61], [-0.69, 0.56, 13.61], [-2.85, 2.44, 13.61], [-12.99, -1.1, 14.51], [-11.49, -3.64, 14.52], [-10.87, -6.65, 14.97], [-3.51, 1.92, 14.98], [-11.48, -1.91, 15.03], [-12.98, -2.82, 15.05], [-3.51, 0.19, 15.5], [-10.88, -4.93, 15.51], [-10.08, -0.0, 16.41], [-2.51, 1.42, 16.41], [-3.47, 2.94, 16.41], [-3.89, 5.32, 16.41], [-0.86, 1.51, 16.41], [-2.8, 4.39, 16.41], [-10.82, -1.4, 16.41], [-10.88, -4.93, 17.31], [-3.51, 0.19, 17.31], [-12.98, -2.82, 17.77], [-11.48, -1.91, 17.78], [-3.51, 1.92, 17.83], [-10.87, -6.65, 17.84], [-11.49, -3.64, 18.29], [-12.99, -1.1, 18.3], [-2.12, 3.84, 19.19], [-10.48, -2.41, 19.2], [-11.45, -0.89, 19.2], [-1.78, 1.47, 19.18], [-2.97, 5.33, 19.19], [-0.69, 0.54, 19.16], [-2.83, 2.43, 19.2], [-13.0, -1.1, 20.13], [-11.51, -3.61, 20.1], [-10.9, -6.63, 20.49], [-3.53, 1.91, 20.55], [-11.48, -1.92, 20.6], [-13.04, -2.8, 20.61], [-3.51, 0.17, 21.04], [-10.91, -4.89, 21.04], [-10.19, -0.04, 22.1], [-2.5, 1.48, 21.92], [-3.6, 2.95, 21.98], [-3.96, 5.38, 22.49], [-0.93, 1.58, 21.72], [-2.91, 4.41, 21.93], [-10.82, -1.48, 21.94], [-10.92, -5.34, 22.77], [-12.91, -3.19, 23.21], [-11.47, -2.11, 23.17], [-11.73, -3.36, 24.42], [-13.19, 0.16, 6.53], [-9.27, -6.0, 6.77], [-9.61, 0.52, 7.16], [-7.97, -1.32, 7.27], [-8.01, -3.77, 8.08], [-5.48, -2.45, 8.18], [-6.44, -1.01, 8.06], [-12.08, 1.21, 7.62], [-8.86, -2.38, 8.07], [-10.81, 0.47, 8.01], [-8.68, -5.17, 7.92], [-7.95, -1.13, 9.02], [-6.48, -3.64, 8.95], [-10.07, 1.01, 9.37], [-9.35, -5.71, 9.36], [-6.48, -1.93, 9.54], [-7.95, -2.82, 9.53], [-13.59, 0.2, 9.91], [-10.07, 2.73, 9.89], [-5.05, 0.01, 10.82], [-12.58, 1.42, 10.8], [-9.34, -4.74, 10.81], [-9.76, -2.36, 10.86], [-10.94, 1.49, 10.8], [-8.68, -3.3, 10.85], [-5.76, -1.38, 10.84], [-10.05, 2.73, 11.71], [-13.59, 0.19, 11.72], [-7.94, -2.82, 12.17], [-6.44, -1.91, 12.19], [-9.38, -5.74, 12.24], [-10.04, 1.02, 12.25], [-6.45, -3.64, 12.7], [-7.95, -1.1, 12.71], [-7.98, -3.83, 13.61], [-5.44, -2.41, 13.61], [-6.41, -0.89, 13.61], [-11.86, 1.49, 13.61], [-8.83, -2.33, 13.61], [-10.78, 0.56, 13.61], [-8.72, -5.23, 13.61], [-7.95, -1.1, 14.51], [-6.45, -3.64, 14.52], [-10.04, 1.02, 14.97], [-9.38, -5.74, 14.98], [-6.44, -1.91, 15.03], [-7.94, -2.82, 15.05], [-13.59, 0.19, 15.5], [-10.05, 2.73, 15.51], [-5.04, -0.0, 16.41], [-12.59, 1.42, 16.41], [-9.34, -4.73, 16.41], [-9.76, -2.35, 16.41], [-10.94, 1.51, 16.41], [-8.67, -3.28, 16.41], [-5.78, -1.4, 16.41], [-10.05, 2.73, 17.31], [-13.59, 0.19, 17.31], [-7.94, -2.82, 17.77], [-6.44, -1.91, 17.78], [-9.38, -5.74, 17.83], [-10.04, 1.02, 17.84], [-6.45, -3.64, 18.29], [-7.95, -1.1, 18.3], [-7.98, -3.83, 19.19], [-5.44, -2.42, 19.23], [-6.41, -0.92, 19.21], [-11.82, 1.49, 19.21], [-8.84, -2.34, 19.2], [-10.75, 0.55, 19.22], [-8.7, -5.23, 19.17], [-7.94, -1.12, 20.13], [-6.44, -3.65, 20.1], [-10.03, 0.96, 20.61], [-9.41, -5.71, 20.51], [-6.41, -1.93, 20.66], [-7.95, -2.83, 20.62], [-13.63, 0.23, 21.1], [-10.07, 2.72, 21.08], [-5.02, -0.01, 21.96], [-12.55, 1.46, 21.77], [-9.4, -4.74, 21.98], [-9.51, -2.13, 22.56], [-11.0, 1.51, 21.89], [-8.62, -3.31, 21.99], [-5.73, -1.42, 22.05], [-10.27, 2.83, 22.85], [-7.86, -2.16, 24.54], [-6.64, -1.2, 23.35], [-7.49, -3.65, 22.97], [-6.6, -0.84, 34.43], [-8.6, 1.08, 34.4], [-6.72, 1.08, 32.46], [-8.5, -0.84, 32.45], [-6.61, -0.84, 30.47], [-8.61, 1.08, 30.48], [-6.73, 1.07, 28.48], [-8.5, -0.83, 28.5], [-6.61, -0.82, 26.45], [-8.54, 1.0, 26.33], [-6.37, 1.25, 24.5], [-8.46, -0.24, 23.52], [-10.39, -0.84, 34.43], [-12.38, 1.08, 34.4], [-10.5, 1.08, 32.46], [-12.28, -0.84, 32.45], [-10.39, -0.84, 30.47], [-12.39, 1.08, 30.48], [-10.5, 1.09, 28.46], [-12.26, -0.85, 28.51], [-10.45, -0.69, 26.52], [-12.45, 1.05, 26.32], [-10.91, 1.04, 24.02], [-12.61, -1.06, 24.48], [-10.6, 2.99, 34.43], [-8.39, -2.76, 34.4], [-6.5, -2.76, 32.46], [-8.28, -4.67, 32.45], [-10.61, 3.0, 30.47], [-8.39, -2.75, 30.48], [-6.45, -2.78, 28.5], [-8.25, -4.71, 28.43], [-10.47, 2.88, 26.42], [-8.28, -2.74, 26.62], [-5.94, -3.02, 24.28], [-8.19, -4.47, 24.65], [-3.04, 2.99, 34.43], [-5.04, 4.91, 34.4], [-3.15, 4.91, 32.46], [-4.93, 2.99, 32.45], [-3.04, 3.0, 30.47], [-5.04, 4.91, 30.48], [-3.16, 4.88, 28.51], [-4.98, 3.01, 28.49], [-3.09, 2.97, 26.58], [-5.21, 4.96, 26.56], [-3.75, 4.75, 24.45], [-3.83, 1.96, 24.02], [-14.17, -0.84, 34.43], [-1.04, 1.08, 34.4], [-10.07, -6.59, 32.46], [-5.15, 6.83, 32.45], [-14.17, -0.84, 30.47], [-1.05, 1.08, 30.48], [-10.04, -6.58, 28.5], [-5.18, 6.82, 28.52], [-14.15, -0.94, 26.67], [-1.02, 1.09, 26.67], [-9.38, -6.52, 23.54], [-4.55, 7.4, 24.59], [-10.17, -4.67, 34.43], [-12.17, -2.76, 34.4], [-10.28, -2.76, 32.46], [-12.06, -4.67, 32.45], [-10.18, -4.67, 30.47], [-12.17, -2.75, 30.48], [-10.27, -2.76, 28.45], [-12.05, -4.65, 28.5], [-10.21, -4.68, 26.37], [-12.17, -2.82, 26.47], [-9.97, -2.31, 24.65], [-1.31, 2.33, 24.38], [-6.82, 2.99, 34.43], [-4.61, -2.76, 34.4], [-6.93, 4.91, 32.46], [-8.71, 2.99, 32.45], [-6.82, 3.0, 30.47], [-4.61, -2.75, 30.48], [-6.97, 4.94, 28.53], [-8.71, 2.97, 28.47], [-6.87, 3.0, 26.51], [-4.57, -2.68, 26.54], [-7.19, 4.91, 24.32], [-8.56, 2.42, 24.07], [-2.82, -0.84, 34.43], [-4.82, 1.08, 34.4], [-2.93, 1.08, 32.46], [-4.72, -0.84, 32.45], [-2.83, -0.84, 30.47], [-4.83, 1.08, 30.48], [-2.94, 1.09, 28.51], [-4.71, -0.82, 28.47], [-2.79, -0.71, 26.36], [-4.81, 1.08, 26.55], [-2.67, -0.31, 23.05], [-4.73, -0.68, 24.47]], "relaxed_positions_A": [[-8.15, 0.16, 6.53], [-8.44, 1.67, 6.77], [-4.57, 0.52, 7.16], [-2.93, -1.32, 7.27], [-7.18, 3.9, 8.08], [-4.65, 5.21, 8.18], [-5.61, 6.66, 8.06], [-7.04, 1.21, 7.62], [-3.82, -2.38, 8.07], [-5.77, 0.47, 8.01], [-7.85, 2.49, 7.92], [-2.91, -1.13, 9.02], [-5.65, 4.03, 8.95], [-5.03, 1.01, 9.37], [-8.52, 1.95, 9.36], [-5.65, 5.74, 9.54], [-7.12, 4.85, 9.53], [-8.55, 0.2, 9.91], [-5.03, 2.73, 9.89], [-10.92, -7.65, 10.82], [-7.54, 1.42, 10.8], [-8.51, 2.93, 10.81], [-4.71, -2.36, 10.86], [-5.9, 1.49, 10.8], [-7.85, 4.37, 10.85], [-4.93, 6.28, 10.84], [-5.01, 2.73, 11.71], [-8.55, 0.19, 11.72], [-7.11, 4.85, 12.17], [-5.61, 5.76, 12.19], [-8.55, 1.92, 12.24], [-5.0, 1.02, 12.25], [-5.62, 4.02, 12.7], [-2.91, -1.1, 12.71], [-7.15, 3.83, 13.61], [-4.61, 5.25, 13.61], [-1.37, -0.89, 13.61], [-6.82, 1.49, 13.61], [-3.79, -2.33, 13.61], [-5.73, 0.56, 13.61], [-7.89, 2.44, 13.61], [-2.91, -1.1, 14.51], [-5.62, 4.02, 14.52], [-5.0, 1.02, 14.97], [-8.55, 1.92, 14.98], [-5.61, 5.76, 15.03], [-7.11, 4.85, 15.05], [-8.55, 0.19, 15.5], [-5.01, 2.73, 15.51], [-4.21, 7.66, 16.41], [-7.55, 1.42, 16.41], [-8.51, 2.94, 16.41], [-4.72, -2.35, 16.41], [-5.9, 1.51, 16.41], [-7.84, 4.39, 16.41], [-4.95, 6.27, 16.41], [-5.01, 2.73, 17.31], [-8.55, 0.19, 17.31], [-7.11, 4.85, 17.77], [-5.61, 5.76, 17.78], [-8.55, 1.92, 17.83], [-5.0, 1.02, 17.84], [-5.62, 4.02, 18.29], [-2.91, -1.1, 18.3], [-7.15, 3.83, 19.21], [-4.61, 5.26, 19.21], [-1.37, -0.9, 19.19], [-6.83, 1.46, 19.21], [-3.79, -2.33, 19.21], [-5.73, 0.53, 19.17], [-7.89, 2.41, 19.24], [-2.91, -1.11, 20.08], [-5.61, 4.04, 20.09], [-5.01, 0.98, 20.51], [-8.55, 1.88, 20.64], [-5.61, 5.78, 20.63], [-7.1, 4.86, 20.64], [-8.59, 0.12, 21.18], [-5.05, 2.71, 21.01], [-10.95, -7.51, 22.0], [-7.54, 1.31, 21.99], [-8.56, 2.95, 22.04], [-4.58, -2.32, 22.65], [-5.95, 1.37, 21.83], [-7.75, 4.38, 21.99], [-5.04, 6.39, 22.02], [-5.28, 2.54, 22.7], [-6.94, 3.44, 23.01], [-5.45, 5.95, 23.58], [-5.63, 3.25, 24.2], [-3.11, 0.16, 6.53], [-3.4, 1.67, 6.77], [-10.44, -7.15, 7.16], [-13.01, -1.32, 7.27], [-13.05, -3.77, 8.08], [-10.52, -2.45, 8.18], [-11.48, -1.01, 8.06], [-2.0, 1.21, 7.62], [-2.99, 5.29, 8.07], [-0.73, 0.47, 8.01], [-2.81, 2.49, 7.92], [-12.99, -1.13, 9.02], [-11.52, -3.64, 8.95], [-10.9, -6.65, 9.37], [-3.48, 1.95, 9.36], [-11.52, -1.93, 9.54], [-12.99, -2.82, 9.53], [-3.51, 0.2, 9.91], [-10.9, -4.94, 9.89], [-10.09, 0.01, 10.82], [-2.5, 1.42, 10.8], [-3.47, 2.93, 10.81], [-3.88, 5.31, 10.86], [-0.86, 1.49, 10.8], [-2.81, 4.37, 10.85], [-10.81, -1.38, 10.84], [-10.88, -4.93, 11.71], [-3.51, 0.19, 11.72], [-12.98, -2.82, 12.17], [-11.48, -1.91, 12.19], [-3.51, 1.92, 12.24], [-10.87, -6.65, 12.25], [-11.49, -3.64, 12.7], [-12.99, -1.1, 12.71], [-2.11, 3.83, 13.61], [-10.49, -2.41, 13.61], [-11.45, -0.89, 13.61], [-1.78, 1.49, 13.61], [-2.96, 5.34, 13.61], [-0.69, 0.56, 13.61], [-2.85, 2.44, 13.61], [-12.99, -1.1, 14.51], [-11.49, -3.64, 14.52], [-10.87, -6.65, 14.97], [-3.51, 1.92, 14.98], [-11.48, -1.91, 15.03], [-12.98, -2.82, 15.05], [-3.51, 0.19, 15.5], [-10.88, -4.93, 15.51], [-10.08, -0.0, 16.41], [-2.51, 1.42, 16.41], [-3.47, 2.94, 16.41], [-3.89, 5.32, 16.41], [-0.86, 1.51, 16.41], [-2.8, 4.39, 16.41], [-10.82, -1.4, 16.41], [-10.88, -4.93, 17.31], [-3.51, 0.19, 17.31], [-12.98, -2.82, 17.77], [-11.48, -1.91, 17.78], [-3.51, 1.92, 17.83], [-10.87, -6.65, 17.84], [-11.49, -3.64, 18.29], [-12.99, -1.1, 18.3], [-2.11, 3.84, 19.2], [-10.49, -2.41, 19.21], [-11.46, -0.89, 19.21], [-1.8, 1.48, 19.19], [-2.97, 5.35, 19.21], [-0.7, 0.55, 19.16], [-2.85, 2.45, 19.21], [-12.99, -1.09, 20.13], [-11.51, -3.61, 20.11], [-10.9, -6.62, 20.48], [-3.52, 1.92, 20.57], [-11.48, -1.92, 20.63], [-13.03, -2.8, 20.64], [-3.52, 0.17, 21.05], [-10.91, -4.9, 21.05], [-10.16, -0.07, 22.12], [-2.5, 1.46, 21.93], [-3.59, 2.94, 22.02], [-3.98, 5.4, 22.44], [-0.91, 1.55, 21.75], [-2.89, 4.41, 21.99], [-10.86, -1.48, 21.99], [-10.89, -5.33, 22.77], [-12.94, -3.18, 23.32], [-11.42, -2.16, 23.25], [-11.72, -3.4, 24.48], [-13.19, 0.16, 6.53], [-9.27, -6.0, 6.77], [-9.61, 0.52, 7.16], [-7.97, -1.32, 7.27], [-8.01, -3.77, 8.08], [-5.48, -2.45, 8.18], [-6.44, -1.01, 8.06], [-12.08, 1.21, 7.62], [-8.86, -2.38, 8.07], [-10.81, 0.47, 8.01], [-8.68, -5.17, 7.92], [-7.95, -1.13, 9.02], [-6.48, -3.64, 8.95], [-10.07, 1.01, 9.37], [-9.35, -5.71, 9.36], [-6.48, -1.93, 9.54], [-7.95, -2.82, 9.53], [-13.59, 0.2, 9.91], [-10.07, 2.73, 9.89], [-5.05, 0.01, 10.82], [-12.58, 1.42, 10.8], [-9.34, -4.74, 10.81], [-9.76, -2.36, 10.86], [-10.94, 1.49, 10.8], [-8.68, -3.3, 10.85], [-5.76, -1.38, 10.84], [-10.05, 2.73, 11.71], [-13.59, 0.19, 11.72], [-7.94, -2.82, 12.17], [-6.44, -1.91, 12.19], [-9.38, -5.74, 12.24], [-10.04, 1.02, 12.25], [-6.45, -3.64, 12.7], [-7.95, -1.1, 12.71], [-7.98, -3.83, 13.61], [-5.44, -2.41, 13.61], [-6.41, -0.89, 13.61], [-11.86, 1.49, 13.61], [-8.83, -2.33, 13.61], [-10.78, 0.56, 13.61], [-8.72, -5.23, 13.61], [-7.95, -1.1, 14.51], [-6.45, -3.64, 14.52], [-10.04, 1.02, 14.97], [-9.38, -5.74, 14.98], [-6.44, -1.91, 15.03], [-7.94, -2.82, 15.05], [-13.59, 0.19, 15.5], [-10.05, 2.73, 15.51], [-5.04, -0.0, 16.41], [-12.59, 1.42, 16.41], [-9.34, -4.73, 16.41], [-9.76, -2.35, 16.41], [-10.94, 1.51, 16.41], [-8.67, -3.28, 16.41], [-5.78, -1.4, 16.41], [-10.05, 2.73, 17.31], [-13.59, 0.19, 17.31], [-7.94, -2.82, 17.77], [-6.44, -1.91, 17.78], [-9.38, -5.74, 17.83], [-10.04, 1.02, 17.84], [-6.45, -3.64, 18.29], [-7.95, -1.1, 18.3], [-7.97, -3.83, 19.19], [-5.44, -2.42, 19.22], [-6.41, -0.91, 19.21], [-11.84, 1.49, 19.2], [-8.83, -2.33, 19.21], [-10.75, 0.55, 19.22], [-8.7, -5.23, 19.18], [-7.95, -1.11, 20.13], [-6.44, -3.64, 20.11], [-10.05, 0.96, 20.62], [-9.39, -5.71, 20.52], [-6.41, -1.92, 20.67], [-7.96, -2.83, 20.63], [-13.65, 0.22, 21.11], [-10.07, 2.73, 21.11], [-5.0, -0.02, 21.96], [-12.56, 1.49, 21.82], [-9.4, -4.71, 21.99], [-9.51, -2.09, 22.63], [-11.0, 1.52, 21.91], [-8.64, -3.27, 22.0], [-5.75, -1.42, 22.07], [-10.23, 2.82, 22.87], [-7.85, -2.17, 24.58], [-6.66, -1.2, 23.36], [-7.53, -3.6, 23.02], [-6.54, -0.79, 34.48], [-8.54, 1.13, 34.44], [-6.65, 1.13, 32.5], [-8.43, -0.79, 32.5], [-6.54, -0.79, 30.51], [-8.54, 1.13, 30.53], [-6.68, 1.12, 28.52], [-8.43, -0.78, 28.54], [-6.59, -0.8, 26.47], [-8.45, 1.09, 26.43], [-6.32, 1.19, 24.54], [-8.45, -0.25, 23.59], [-10.32, -0.79, 34.48], [-12.32, 1.13, 34.44], [-10.43, 1.13, 32.5], [-12.21, -0.79, 32.5], [-10.32, -0.79, 30.51], [-12.32, 1.13, 30.53], [-10.4, 1.15, 28.52], [-12.18, -0.78, 28.58], [-10.39, -0.59, 26.56], [-12.4, 1.09, 26.4], [-10.92, 1.06, 24.06], [-12.6, -1.04, 24.53], [-10.53, 3.04, 34.48], [-8.32, -2.7, 34.44], [-6.43, -2.71, 32.5], [-8.22, -4.62, 32.5], [-10.54, 3.05, 30.51], [-8.32, -2.7, 30.53], [-6.42, -2.71, 28.54], [-8.18, -4.68, 28.47], [-10.41, 2.9, 26.44], [-8.24, -2.73, 26.68], [-5.91, -3.02, 24.28], [-8.17, -4.45, 24.68], [-2.97, 3.04, 34.48], [-4.97, 4.96, 34.44], [-3.08, 4.96, 32.5], [-4.86, 3.04, 32.5], [-2.98, 3.05, 30.51], [-4.97, 4.96, 30.53], [-3.07, 4.93, 28.57], [-4.9, 3.06, 28.51], [-2.99, 3.03, 26.58], [-5.08, 5.05, 26.61], [-3.88, 4.7, 24.39], [-3.8, 1.97, 24.09], [-14.1, -0.79, 34.48], [-0.97, 1.13, 34.44], [-10.0, -6.54, 32.5], [-5.08, 6.88, 32.5], [-14.1, -0.79, 30.51], [-0.98, 1.13, 30.53], [-9.96, -6.51, 28.57], [-5.1, 6.88, 28.58], [-14.07, -0.89, 26.74], [-0.94, 1.11, 26.73], [-9.37, -6.48, 23.59], [-4.51, 7.39, 24.64], [-10.1, -4.62, 34.48], [-12.1, -2.7, 34.44], [-10.21, -2.71, 32.5], [-12.0, -4.62, 32.5], [-10.11, -4.62, 30.51], [-12.11, -2.7, 30.53], [-10.2, -2.71, 28.48], [-11.99, -4.61, 28.53], [-10.19, -4.64, 26.39], [-12.08, -2.73, 26.56], [-9.97, -2.32, 24.74], [-1.25, 2.26, 24.38], [-6.75, 3.04, 34.48], [-4.54, -2.7, 34.44], [-6.86, 4.96, 32.5], [-8.64, 3.04, 32.5], [-6.76, 3.05, 30.51], [-4.54, -2.7, 30.53], [-6.89, 4.99, 28.54], [-8.63, 3.05, 28.51], [-6.78, 3.08, 26.52], [-4.56, -2.63, 26.6], [-7.08, 4.9, 24.42], [-8.53, 2.43, 24.14], [-2.76, -0.79, 34.48], [-4.75, 1.13, 34.44], [-2.87, 1.13, 32.5], [-4.65, -0.79, 32.5], [-2.76, -0.79, 30.51], [-4.76, 1.13, 30.53], [-2.89, 1.15, 28.56], [-4.66, -0.77, 28.52], [-2.74, -0.68, 26.46], [-4.77, 1.12, 26.62], [-2.74, -0.3, 23.06], [-4.67, -0.74, 24.58]], "largest_force_eV_per_A": 0.099}, "notes_on_the_results": {"warnings": ["Alone, the slab of B₄C has states deep in its gap, as a face that isn't fully reconstructed does. Its bare levels, the dipole and the work may therefore be far from a real surface's, and so may the line-up where the crystals hardly bond.", "The joined cell has rearranged, moving an atom of B in B₄C by 1.5 Å and an atom of Rh in ScRh₃ by 2.1 Å, and another search could end elsewhere.", "The crystals have begun to react or mix, and the values include that. These atoms have lost at least half of their shortest bonds to their own crystal, and are bonded to the other: 1 B of B₄C (from B to Rh).", "Alone, the slab of ScRh₃ has rearranged, moving an atom of Rh by 1.7 Å. Its bare levels are that slab's, and the work is measured against it.", "The pairs of endings don't all have the same shares of the elements at their interfaces. Between those that differ, the true order depends on the elements' chemical potentials, which the ranking leaves out.", "The comparison with measurements ranked the pairs of endings by their works of separation less the learned potential's costs of cutting their faces, and wasn't repeated with this ranking."]}, "run_times": ["structure search with the learned potential PET-MAD and D3 (366 atoms): 2,777 s on 16 vCPUs (AMD EPYC).", "r²SCAN+rVV10 potentials and edges of a bulk crystal in our DFT code (15 atoms): 5 s on 16 vCPUs (AMD EPYC).", "HSE06 band edges of a bulk crystal in our DFT code (15 atoms): 6 s on 16 vCPUs (AMD EPYC).", "r²SCAN+rVV10 relaxation of a slab in our DFT code, 7 runs (96 to 366 atoms): 142 to 3,202 s each on 16 vCPUs (AMD EPYC, Intel Xeon).", "r²SCAN+rVV10 single point of a slab in our DFT code, 3 runs (366 atoms): 466 to 687 s each on 60 vCPUs (AMD EPYC, Intel Xeon).", "r²SCAN+rVV10 single point of a slab in our DFT code, 4 runs (96 to 270 atoms): 160 to 220 s each on 16 vCPUs (AMD EPYC).", "r²SCAN+rVV10 single points of two or three slabs that differ in their far faces, for the ranking, in our DFT code (90 atoms): 54 s on 16 vCPUs (Intel Xeon).", "HSE06 band edges of B₄C, at listed points and over the zone, in our DFT code (15 atoms): 14 s on 16 vCPUs (AMD EPYC)."]}